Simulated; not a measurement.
{"series": "Wet etching by F⁻, with 2 further water molecules: Ge(SiH₃)–SiH₃, with H or OH on the centre", "what_changes": "the number of OH groups on the centre", "about": "These values are gathered from the members' own records, and the series may have further members that aren't given here. A pair of members is compared in the methods that have both. The methods disagree on it if two put it in opposite orders, each by more than any stated margin, and it's otherwise too close to tell if one is within that margin. Signs are counted likewise. A percentage is null where the mean size is within the margin. Agreement between methods doesn't show that they're right.", "quantities": [{"quantity": "the free-energy barrier at 25 °C, in kJ/mol, as the largest rise from the separate reactants, their complex or an intermediate", "methods_and_checks": ["Each cluster is a free molecule, whose name gives the bond that breaks after a dash, or as atoms 1 and 2 of its SMILES, and one step's rate isn't a film's etch rate. The functionals' values are def2-TZVPD single points by PySCF 2.15.1, in SMD water unless another continuum is named, on B3LYP-D4's structures, which a learned potential proposed, and with B3LYP-D4's vibrations. Any CCSD(T) is Psi4 1.11's DLPNO, with MP2's correction to the basis limit and ωB97M-V's solvation. The separate reactants are the cluster alone, and the etchant with its waters, each at 1 mol/L but for water, which is pure. Every method's barrier is along the path whose top is the lowest found by ωB97M-V, though it may start from a minimum beside that path, and every method's highest free energy is on that same path, which needn't be the lowest by the other methods. These calculations missed their check against measurements. ωB97M-V's barriers are 13 kJ/mol (17%) off on average for molecules in water, and order 49 of 53 clearly different pairs rightly, but its differences are about as far off as the measured ones are large. Against films' etch rates it's 27 kJ/mol (30%) off for Si, Ge and their compounds, and 44 (54%) too low for metals' oxides. It orders only 24 of 35 clear pairs of films rightly, and wrongly makes nitride faster than silica in dilute HF, and Ge slower than Si in H₂O₂."], "members": [{"member": "GeH₂(SiH₃)–SiH₃", "note": "Direct.", "ωB97M-V": 152.9, "PBE0-D3(BJ)": 159.6, "r²SCAN-D4": 159.0, "LC-ωPBE-D3(BJ)": 172.4, "CCSD(T)": 172.4, "ωB97M-V in C-PCM": 151.1}, {"member": "Ge(SiH₃)(OH)₂–SiH₃", "note": "Associative.", "ωB97M-V": 107.5, "PBE0-D3(BJ)": 108.5, "r²SCAN-D4": 103.5, "LC-ωPBE-D3(BJ)": 126.0, "CCSD(T)": 115.0, "ωB97M-V in C-PCM": 96.2}], "agreement": {"margin": 4.0, "all methods": {"on_each_member's_sign": {"agree": 2, "disagree": 0}, "on_each_pair's_order": {"agree": 1, "disagree": 0}}, "PBE0-D3(BJ) against ωB97M-V": {"on_each_member's_sign": {"agree": 2, "disagree": 0}, "on_each_pair's_order": {"agree": 1, "disagree": 0}, "mean_difference": 3.85, "mean_absolute_difference_as_percent_of_the_mean_size": 3.0, "mean_absolute_difference_in_changes_between_members_as_percent_of_their_mean_size": 12.6}, "r²SCAN-D4 against ωB97M-V": {"on_each_member's_sign": {"agree": 2, "disagree": 0}, "on_each_pair's_order": {"agree": 1, "disagree": 0}, "mean_difference": 1.05, "mean_absolute_difference_as_percent_of_the_mean_size": 3.9, "mean_absolute_difference_in_changes_between_members_as_percent_of_their_mean_size": 22.2}, "LC-ωPBE-D3(BJ) against ωB97M-V": {"on_each_member's_sign": {"agree": 2, "disagree": 0}, "on_each_pair's_order": {"agree": 1, "disagree": 0}, "mean_difference": 19.0, "mean_absolute_difference_as_percent_of_the_mean_size": 14.6, "mean_absolute_difference_in_changes_between_members_as_percent_of_their_mean_size": 2.2}, "CCSD(T) against ωB97M-V": {"on_each_member's_sign": {"agree": 2, "disagree": 0}, "on_each_pair's_order": {"agree": 1, "disagree": 0}, "mean_difference": 13.5, "mean_absolute_difference_as_percent_of_the_mean_size": 10.4, "mean_absolute_difference_in_changes_between_members_as_percent_of_their_mean_size": 26.4}, "ωB97M-V in C-PCM against ωB97M-V": {"on_each_member's_sign": {"agree": 2, "disagree": 0}, "on_each_pair's_order": {"agree": 1, "disagree": 0}, "mean_difference": -6.55, "mean_absolute_difference_as_percent_of_the_mean_size": 5.0, "mean_absolute_difference_in_changes_between_members_as_percent_of_their_mean_size": 20.9}}}, {"quantity": "the path's highest free energy above the separate reactants at 25 °C, in kJ/mol", "methods_and_checks": ["Each cluster is a free molecule, whose name gives the bond that breaks after a dash, or as atoms 1 and 2 of its SMILES, and one step's rate isn't a film's etch rate. The functionals' values are def2-TZVPD single points by PySCF 2.15.1, in SMD water unless another continuum is named, on B3LYP-D4's structures, which a learned potential proposed, and with B3LYP-D4's vibrations. Any CCSD(T) is Psi4 1.11's DLPNO, with MP2's correction to the basis limit and ωB97M-V's solvation. The separate reactants are the cluster alone, and the etchant with its waters, each at 1 mol/L but for water, which is pure. Every method's barrier is along the path whose top is the lowest found by ωB97M-V, though it may start from a minimum beside that path, and every method's highest free energy is on that same path, which needn't be the lowest by the other methods. These calculations missed their check against measurements. ωB97M-V's barriers are 13 kJ/mol (17%) off on average for molecules in water, and order 49 of 53 clearly different pairs rightly, but its differences are about as far off as the measured ones are large. Against films' etch rates it's 27 kJ/mol (30%) off for Si, Ge and their compounds, and 44 (54%) too low for metals' oxides. It orders only 24 of 35 clear pairs of films rightly, and wrongly makes nitride faster than silica in dilute HF, and Ge slower than Si in H₂O₂."], "members": [{"member": "GeH₂(SiH₃)–SiH₃", "ωB97M-V": 152.9, "PBE0-D3(BJ)": 159.6, "r²SCAN-D4": 159.0, "LC-ωPBE-D3(BJ)": 172.4, "CCSD(T)": 172.4, "ωB97M-V in C-PCM": 151.1}, {"member": "Ge(SiH₃)(OH)₂–SiH₃", "ωB97M-V": 107.5, "PBE0-D3(BJ)": 108.5, "r²SCAN-D4": 103.3, "LC-ωPBE-D3(BJ)": 126.0, "CCSD(T)": 115.0, "ωB97M-V in C-PCM": 96.2}], "agreement": {"margin": 4.0, "all methods": {"on_each_member's_sign": {"agree": 2, "disagree": 0}, "on_each_pair's_order": {"agree": 1, "disagree": 0}}, "PBE0-D3(BJ) against ωB97M-V": {"on_each_member's_sign": {"agree": 2, "disagree": 0}, "on_each_pair's_order": {"agree": 1, "disagree": 0}, "mean_difference": 3.85, "mean_absolute_difference_as_percent_of_the_mean_size": 3.0, "mean_absolute_difference_in_changes_between_members_as_percent_of_their_mean_size": 12.6}, "r²SCAN-D4 against ωB97M-V": {"on_each_member's_sign": {"agree": 2, "disagree": 0}, "on_each_pair's_order": {"agree": 1, "disagree": 0}, "mean_difference": 0.95, "mean_absolute_difference_as_percent_of_the_mean_size": 4.0, "mean_absolute_difference_in_changes_between_members_as_percent_of_their_mean_size": 22.7}, "LC-ωPBE-D3(BJ) against ωB97M-V": {"on_each_member's_sign": {"agree": 2, "disagree": 0}, "on_each_pair's_order": {"agree": 1, "disagree": 0}, "mean_difference": 19.0, "mean_absolute_difference_as_percent_of_the_mean_size": 14.6, "mean_absolute_difference_in_changes_between_members_as_percent_of_their_mean_size": 2.2}, "CCSD(T) against ωB97M-V": {"on_each_member's_sign": {"agree": 2, "disagree": 0}, "on_each_pair's_order": {"agree": 1, "disagree": 0}, "mean_difference": 13.5, "mean_absolute_difference_as_percent_of_the_mean_size": 10.4, "mean_absolute_difference_in_changes_between_members_as_percent_of_their_mean_size": 26.4}, "ωB97M-V in C-PCM against ωB97M-V": {"on_each_member's_sign": {"agree": 2, "disagree": 0}, "on_each_pair's_order": {"agree": 1, "disagree": 0}, "mean_difference": -6.55, "mean_absolute_difference_as_percent_of_the_mean_size": 5.0, "mean_absolute_difference_in_changes_between_members_as_percent_of_their_mean_size": 20.9}}}]}